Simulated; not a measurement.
{"series": "Selective deposition: AlH₃(NMe₃) [trihydrido(trimethylamine)aluminium] on a layer of BuSH [butanethiol] on each surface", "what_changes": "the surface", "about": "These values are gathered from the members' own records, and the series may have further members that aren't given here. A pair of members is compared in the methods that have both. The methods disagree on it if two put it in opposite orders, each by more than any stated margin, and it's otherwise too close to tell if one is within that margin. Signs are counted likewise. A percentage is null where the mean size is within the margin. Agreement between methods doesn't show that they're right.", "quantities": [{"quantity": "the whole precursor's adsorption energy on the full layer, in eV", "methods_and_checks": ["Plane-wave PAW DFT on slabs in the DFT code. Learned potentials proposed the structures, r²SCAN+rVV10 converged them, and any other method is a single point on those. Energies have no zero-point terms. Each member has the fastest of its searched reactions, by transition-state theory at 250 °C and 10 Pa, so the sort can change along the series. A product can fall back until its by-product leaves, or until a further step uses it up, which is assumed to take a second. An H atom that splits off an arriving molecule on a metal is assumed not to return. The layer is one packing in a small periodic cell, on an ideal slab, and a missing molecule repeats in every cell. A real layer has a range of gaps, and boundaries and dirt, and can spread aside to make room. A co-reactant can also change it, as by hydrolysing a silane's remaining ligands. So these numbers don't say whether a real film grows. No barrier in a layer has been checked against a measurement. Forty cases on layers were searched again, from another seed and with twice the effort. In r²SCAN+rVV10, 76 bound states moved by 0.06 eV on average (5% of the binding), and three were lower by 0.2 to 0.9 eV. 126 reactions' tops moved by 0.15 eV (13% of their mean distance from the gas's level): 12 were lower by 0.2 to 1.3 eV, and 14 higher by 0.2 to 1.0. So the fastest rate at 250 °C moved over a hundredfold on 17 of 75 faces. Both searches share their potentials and their rules for sites, and can miss the same path. These are calculated steps on ideal slabs, and no forecast of whether or where a film grows, even where the methods agree. A rule that we built on such steps called 22 of 50 published cases of selective deposition rightly (44%), where always saying “no selectivity” gets 25."], "members": [{"member": "bare Cu(111)", "r²SCAN+rVV10": -0.25, "rev-vdW-DF2": -0.26, "optB88-vdW": -0.4}, {"member": "bare Ru(0001)", "r²SCAN+rVV10": -0.32, "rev-vdW-DF2": -0.29, "optB88-vdW": -0.43}, {"member": "bare TiN(100)", "r²SCAN+rVV10": -0.28, "rev-vdW-DF2": -0.26, "optB88-vdW": -0.39}], "agreement": {"margin": 0.1, "all methods": {"on_each_member's_sign": {"agree": 3, "disagree": 0}, "on_each_pair's_order": {"agree": 0, "disagree": 0, "too_close_to_tell": 3}}, "rev-vdW-DF2 against r²SCAN+rVV10": {"on_each_member's_sign": {"agree": 3, "disagree": 0}, "on_each_pair's_order": {"agree": 0, "disagree": 0, "too_close_to_tell": 3}, "mean_difference": 0.0133, "mean_absolute_difference_as_percent_of_the_mean_size": 7.1, "mean_absolute_difference_in_changes_between_members_as_percent_of_their_mean_size": null}, "optB88-vdW against r²SCAN+rVV10": {"on_each_member's_sign": {"agree": 3, "disagree": 0}, "on_each_pair's_order": {"agree": 0, "disagree": 0, "too_close_to_tell": 3}, "mean_difference": -0.123, "mean_absolute_difference_as_percent_of_the_mean_size": 43.5, "mean_absolute_difference_in_changes_between_members_as_percent_of_their_mean_size": null}}}, {"quantity": "the energy of the fastest reaction's top on the full layer, from the reactants, in eV"}, {"quantity": "the whole precursor's adsorption energy on the layer with one molecule missing, in eV", "methods_and_checks": ["Plane-wave PAW DFT on slabs in the DFT code. Learned potentials proposed the structures, r²SCAN+rVV10 converged them, and any other method is a single point on those. Energies have no zero-point terms. Each member has the fastest of its searched reactions, by transition-state theory at 250 °C and 10 Pa, so the sort can change along the series. A product can fall back until its by-product leaves, or until a further step uses it up, which is assumed to take a second. An H atom that splits off an arriving molecule on a metal is assumed not to return. The layer is one packing in a small periodic cell, on an ideal slab, and a missing molecule repeats in every cell. A real layer has a range of gaps, and boundaries and dirt, and can spread aside to make room. A co-reactant can also change it, as by hydrolysing a silane's remaining ligands. So these numbers don't say whether a real film grows. No barrier in a layer has been checked against a measurement. Forty cases on layers were searched again, from another seed and with twice the effort. In r²SCAN+rVV10, 76 bound states moved by 0.06 eV on average (5% of the binding), and three were lower by 0.2 to 0.9 eV. 126 reactions' tops moved by 0.15 eV (13% of their mean distance from the gas's level): 12 were lower by 0.2 to 1.3 eV, and 14 higher by 0.2 to 1.0. So the fastest rate at 250 °C moved over a hundredfold on 17 of 75 faces. Both searches share their potentials and their rules for sites, and can miss the same path. These are calculated steps on ideal slabs, and no forecast of whether or where a film grows, even where the methods agree. A rule that we built on such steps called 22 of 50 published cases of selective deposition rightly (44%), where always saying “no selectivity” gets 25."], "members": [{"member": "bare Cu(111)", "note": "It binds more strongly beyond a barrier to its entry.", "r²SCAN+rVV10": -0.4, "rev-vdW-DF2": -0.35, "optB88-vdW": -0.56}, {"member": "bare Ru(0001)", "r²SCAN+rVV10": -0.47, "rev-vdW-DF2": -0.44, "optB88-vdW": -0.64}, {"member": "bare TiN(100)", "r²SCAN+rVV10": -0.36, "rev-vdW-DF2": -0.35, "optB88-vdW": -0.51}], "agreement": {"margin": 0.1, "all methods": {"on_each_member's_sign": {"agree": 3, "disagree": 0}, "on_each_pair's_order": {"agree": 0, "disagree": 0, "too_close_to_tell": 3}}, "rev-vdW-DF2 against r²SCAN+rVV10": {"on_each_member's_sign": {"agree": 3, "disagree": 0}, "on_each_pair's_order": {"agree": 0, "disagree": 0, "too_close_to_tell": 3}, "mean_difference": 0.03, "mean_absolute_difference_as_percent_of_the_mean_size": 7.3, "mean_absolute_difference_in_changes_between_members_as_percent_of_their_mean_size": null}, "optB88-vdW against r²SCAN+rVV10": {"on_each_member's_sign": {"agree": 3, "disagree": 0}, "on_each_pair's_order": {"agree": 1, "disagree": 0, "too_close_to_tell": 2}, "mean_difference": -0.16, "mean_absolute_difference_as_percent_of_the_mean_size": 39.0, "mean_absolute_difference_in_changes_between_members_as_percent_of_their_mean_size": null}}}, {"quantity": "the energy of the fastest reaction's top on the layer with one molecule missing, from the reactants, in eV"}]}